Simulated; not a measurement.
{"formula": "Ti5V7", "space_group": "P-3m1", "property": "magnetic ground state among collinear orders", "method": {"name": "r²SCAN", "program": "dft", "known_error": "On metals of V to Ni other than oxides and halides in our tests, it told rightly whether a magnet has a net moment or is an antiferromagnet in 82 of 96, made strong magnets' net moments 14% too large on average, and gave moments to 13 of 22 that have no magnetic order. Its competing phases and elements may have used any of our builds. Put on one zero, their energies agreed within 0.13 meV per atom in nine of ten, but about one magnetic run in fifty ended in another state."}, "notes": ["The moments are spins alone, and a site's is that within a sphere whose radius is about 0.4 of its atom's shortest bond.", "A label such as Ti1 counts that element's sites, in the structure's order.", "Plain r²SCAN's moments in the antiferromagnetic metals that we tested were about right where the measured ones are large, but 1 to 2 μB too high where those are about 2 μB or less. Plain r²SCAN also gives moments, small or large, to many metals that have no magnetic order."], "caution": "Some of these results are doubtful; see the notes after them.", "structure": {"cell": {"a": 5.054, "c": 8.339}, "sites": [["Ti", "1a", 0, 0, 0], ["Ti", "2d", "1/3", "2/3", 0.0608], ["Ti", "2d", "1/3", "2/3", 0.4406], ["V", "1b", 0, 0, 0.5], ["V", "6i", 0.1729, 0.8271, 0.742]], "relaxed_in": "r²SCAN", "starting_structure": "a guess, made by putting other elements into another crystal's structure, and relaxing or resizing it with learned potentials"}, "values": {"magnetic_order": "antiferromagnetic", "kind_of_order_is_decided_in_this_method": false, "net_moment_μB_per_formula_unit": 0.0, "site_moments_μB": {"Ti1": [0.18, -0.18], "Ti2": [0.26, -0.26], "Ti3": [0.29, -0.29], "V2": [0.95, -0.95, 0.78, -0.78]}, "list_of_orders": [{"order": "the ground state's order (spins opposed in 1/3 of the Ti1–V2 pairs at 2.61 Å)", "energy_meV_per_magnetic_atom": 0.0}, {"order": "parallel spins (0.2 to 0.5 μB on only 3/5 of the Ti and 0.6 μB on V)", "energy_meV_per_magnetic_atom": 0}, {"order": "spins opposed in half of the V1–V2 pairs at 2.52 Å (0.2 to 0.5 μB on only 3/5 of the Ti)", "energy_meV_per_magnetic_atom": 1.3}]}, "ground_state": {"method": "r²SCAN", "program": "dft", "energy_above_hull_meV_per_atom": 129}, "notes_on_the_results": {"notes": ["By their coarse meshes of k-points, the list's energies can be several meV off.", "The magnetic order is undecided, since the lowest states are too close to rank with confidence. One of them has a net moment of 1.1 μB per formula unit, and the values are for another. Spins are parallel out to 2.43 Å, and opposed in 2/3 of the V2–V2 pairs at 2.62 Å.", "This is the lowest state found from 30 collinear starts. The list's distances and energies, per magnetic atom, are from rougher runs with fewer k-points, on the structure relaxed from parallel spins. With the two compared states relaxed and with the full k-points, this state lies 2.7 meV per magnetic atom below parallel spins. The list leaves out further states, from +1.9 up. The atoms that count as magnetic here are 6/7 of the V.", "In its magnetic order, a distortion strains the crystal by up to 1.0% and shifts atoms by up to 0.02 Å, which is averaged out in the structure that is given."]}}